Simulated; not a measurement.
{"title": "Diffusion of Pt through Ni₂Si, as an interstitial", "series": ["Guests in Ni₂Si, between the sites", "Pt in silicides, between the sites"], "method": "Plane-wave PAW DFT in our DFT code, in a neutral periodic cell of the ideal crystal, of fixed size, at 0 K, with no zero-point energy or spin–orbit coupling. The learned potential PET-OMat-S 1.0 proposed starting structures, and gives none of the values. r²SCAN relaxed them with quicker settings: a 2×2×2 k-mesh, a smearing of 0.2 eV, coarser grids, larger cores for a host's late metals, and plane waves that fade out around 390 eV. r²SCAN's energies are single points at those structures, on a 7×7×6 mesh (interpolated from a coarser one) with that cutoff at 570 eV and a search for lower electronic and magnetic states, and are extrapolated from a smearing of 0.1 eV to none. PBEsol, RPBE and optB86b-vdW gave single points on the coarse mesh, with spin only where r²SCAN has moments and with those structures stretched to each one's own lattice, and take r²SCAN's correction for the mesh.", "search": "The potential found 33 forms and tried 123 paths between them. r²SCAN then made 36 relaxations, screened the saddles that could matter by single points, and made 33 climbing-image elastic bands, from bent starts. No saddle's vibrations were calculated. The search lets the guest push out a host atom that stays near, but adds no other defect to the ideal crystal. This is diffusion through the perfect lattice, while in a real film grain boundaries are often much faster.", "definitions": "The migration barrier is the highest saddle of the lowest path found on which the guest can travel without end, over the defect's lowest form. The highest saddle over the guest's own element is the solution energy plus the barrier. The guest comes from face-centred cubic Pt. A relaxation volume is by how much the defect would swell the crystal at a fixed shape (which the bulk modulus also assumes), and directions are on the conventional cell's three axes.", "known_errors": "Interstitials' barriers in compounds haven't been checked against measurements. In tests, a final mesh 1.6 times as dense moved 9 barriers by 0.01 eV on average (0.4% of their size, and 0.03 eV at most), and 21 vacancies' formation energies by 0.03 eV on average (1.4% of their size, and 0.13 eV at most). Cells of twice the size moved 14 barriers by 0.09 eV on average (3.0% of their size, and 0.39 eV at most), and 12 vacancies' formation energies by 0.07 eV on average (2.3% of their size, and 0.29 eV at most). VASP in our DFT code's place moved 7 barriers by 0.01 eV on average (0.3% of their size, and 0.02 eV at most), and 4 vacancies' formation energies by 0.01 eV on average (0.3% of their size, and 0.02 eV at most). The search can miss a lower path or form. Of 53 routes that a test searched again, twice as hard and with other potentials, 4 ended with a saddle or a resting form over 0.1 eV lower, and 2 with one that much higher, by up to 23% of the barrier. ", "doubts": ["Some of these results are doubtful; see the notes after them."], "host": {"name": "Ni₂Si", "structure": "Co₂Si type", "space_group": "Pnma (62)", "r²SCAN lattice constants, Å": [4.93, 3.698, 7.01], "r²SCAN bulk modulus, GPa": 219, "supercell": "96 sites, at least 10.19 Å from their images", "formation energy, eV per atom": {"r²SCAN": -0.53, "PBEsol": -0.62, "RPBE": -0.51, "optB86b-vdW": -0.54}, "r²SCAN mean Bader charges, e": {"Ni": -0.28, "Si": 0.56}, "r²SCAN chemical potentials, in eV from the pure elements'": {"Ni-rich": {"Ni": 0.0, "Si": -1.58}, "Si-rich": {"Ni": -0.79, "Si": 0.0}}}, "values": {"migration barrier, eV": {"r²SCAN": 1.42, "PBEsol": 1.41, "RPBE": 1.19, "optB86b-vdW": 1.31}, "solution energy, eV": {"r²SCAN": 3.04, "PBEsol": 3.2, "RPBE": 2.64, "optB86b-vdW": 2.88}, "highest saddle over the guest's own element, eV": {"r²SCAN": 4.46, "PBEsol": 4.61, "RPBE": 3.84, "optB86b-vdW": 4.19}, "directions": "That barrier is for travel along [0 1 0] or any equivalent.", "migration barrier within the (1 0 0) plane or any equivalent, eV": {"r²SCAN": 1.45, "PBEsol": 1.41, "RPBE": 1.25, "optB86b-vdW": 1.31}, "migration barrier in all three dimensions, eV": {"r²SCAN": 1.63, "PBEsol": 1.58, "RPBE": 1.39, "optB86b-vdW": 1.46}, "agreement": "r²SCAN, PBEsol, RPBE and optB86b-vdW put the migration barrier from 1.19 to 1.42 eV, a spread of 16% of r²SCAN's value."}, "rates": {"about": "Each is log₁₀ of a rate in s⁻¹, as ν exp(−E/kT) with that functional's energy. ν is 1.9 THz, the frequency in a sine-shaped well of the limiting hop's r²SCAN height, length and mass. That leaves out the entropy and the number of equivalent hops, which can add two or more decades, and an error of 0.1 eV is 0.75 decades at 400 °C.", "one interstitial's passages over the highest saddle": {"100 °C": {"r²SCAN": -6.9, "PBEsol": -6.8, "RPBE": -3.9, "optB86b-vdW": -5.5}, "400 °C": {"r²SCAN": 1.6, "PBEsol": 1.7, "RPBE": 3.3, "optB86b-vdW": 2.4}, "800 °C": {"r²SCAN": 5.6, "PBEsol": 5.6, "RPBE": 6.7, "optB86b-vdW": 6.1}}}, "the lowest form, in r²SCAN": {"form": "The guest is on a site of Ni, 0.19 Å from its centre. Empty or shared site: Ni (3.3 Å from the guest). An atom of Ni (2.7 Å from the guest) lies off the sites, 2.06 Å from an atom of Si. An atom of Ni (3.8 Å from the guest) lies off the sites, 2.05 Å from an atom of Si.", "guest's nearest atoms' distances, Å": {"Si": [2.41, 2.45, 2.56, 2.63, 2.64], "Ni": [2.65, 2.65, 2.66, 2.68, 2.68, 2.71, 2.73, 2.75, 2.77]}, "guest's Bader charge, e": -0.95, "guest's Bader volume, Å³": 17.0, "guest's moment, μB": 0.0, "relaxation volume, Å³": 23.4, "atoms around the guest (x y z from it, Å)": "Si 1.42 -1.90 -0.42; Si 1.42 1.91 -0.59; Si -1.32 -0.17 -2.18; Si -1.26 1.88 1.35; Si -1.28 -1.84 1.40; Ni -1.62 1.88 -0.93; Ni -1.59 -1.93 -0.86; Ni -2.54 0.01 0.79; Ni -0.67 0.04 2.59; Ni 2.52 0.02 0.93; Ni 0.47 0.79 -2.55; Ni 2.24 -0.14 -1.56; Ni 1.02 1.86 1.75; Ni 1.01 -1.81 1.84; Ni 0.43 -1.79 -2.62; Si 1.54 0.02 3.10"}, "the highest saddle, in r²SCAN": {"on a hop in which": "an atom of Ni moves 1.95 Å, the guest moves 1.91 Å, an atom of Ni moves 1.62 Å, an atom of Ni moves 1.42 Å and an atom of Ni moves 1.16 Å", "guest's nearest atoms' distances, Å": {"Si": [2.19, 2.27, 2.48], "Ni": [2.26, 2.34, 2.55, 2.62, 2.68, 2.73]}, "guest's Bader charge, e": -1.58, "guest's Bader volume, Å³": 18.1, "guest's moment, μB": 0.0, "relaxation volume, Å³": 28.2, "atoms around the guest (x y z from it, Å)": "Si 1.98 -0.88 -0.30; Ni 0.16 2.25 0.12; Si -1.26 -0.77 1.72; Ni -1.79 -0.75 -1.30; Si -0.81 1.25 -1.98; Ni 1.34 -0.74 2.04; Ni 0.22 -2.60 0.25; Ni 0.60 -0.68 -2.52; Ni -2.28 1.22 0.84; Ni 2.19 1.18 -1.49; Ni -0.42 1.20 2.64; Ni 2.59 1.19 0.95; Si -0.69 -2.56 -1.98"}, "path": {"about": "Energies here are r²SCAN's with the quicker settings, over form A, which is the lowest with the final ones. These hops can be repeated without end, and each round advances the guest by 3.7 Å along [0 1 0] on average.", "forms": {"A": {"energy, eV": 0.0, "form": "The guest is on a site of Ni, 0.19 Å from its centre. Empty or shared site: Ni (3.3 Å from the guest). An atom of Ni (2.7 Å from the guest) lies off the sites, 2.06 Å from an atom of Si. An atom of Ni (3.8 Å from the guest) lies off the sites, 2.05 Å from an atom of Si."}, "B": {"energy, eV": 0.07, "form": "The guest is on a site of Ni, 0.07 Å from its centre. Empty or shared sites: Ni (2.5 Å from the guest), Ni (2.5 Å from the guest). An atom of Ni (2.6 Å from the guest) lies off the sites, 2.12 Å from an atom of Si. An atom of Ni (2.7 Å from the guest) lies off the sites, 2.18 Å from an atom of Si. An atom of Ni (2.9 Å from the guest) lies off the sites, 2.1 Å from an atom of Si."}, "C": {"energy, eV": 0.13, "form": "The guest is on a site of Ni, 0.08 Å from its centre. Empty or shared site: Ni (2.5 Å from the guest). An atom of Ni (2.7 Å from the guest) lies off the sites, 2.04 Å from an atom of Si. An atom of Ni (2.7 Å from the guest) lies off the sites, 2.04 Å from an atom of Si."}, "D": {"energy, eV": 0.21, "form": "The guest is on a site of Ni, 0.11 Å from its centre. Empty or shared sites: Ni (3.6 Å from the guest), Ni (4.5 Å from the guest). An atom of Ni (3.7 Å from the guest) lies off the sites, 2.07 Å from an atom of Si. An atom of Ni (3.8 Å from the guest) lies off the sites, 2.14 Å from an atom of Ni. An atom of Ni (4.9 Å from the guest) lies off the sites, 2.14 Å from an atom of Si."}, "E": {"energy, eV": 0.11, "form": "The guest is on a site of Ni, 0.13 Å from its centre. Empty or shared site: Ni (3.7 Å from the guest). An atom of Ni (2.6 Å from the guest) lies off the sites, 2.07 Å from an atom of Si. An atom of Ni (4.7 Å from the guest) lies off the sites, 2.05 Å from an atom of Si."}, "F": {"energy, eV": 0.48, "form": "The guest is on a site of Ni, 0.23 Å from its centre. Empty or shared sites: Ni (2.7 Å from the guest), Ni (4.5 Å from the guest). An atom of Ni (2.5 Å from the guest) lies off the sites, 2.15 Å from an atom of Si. An atom of Ni (3.8 Å from the guest) lies off the sites, 2.15 Å from an atom of Ni. An atom of Ni (5.4 Å from the guest) lies off the sites, 2.08 Å from an atom of Si."}, "G": {"energy, eV": 0.97, "form": "The guest lies off the sites, 0.72 Å from the nearest. Empty or shared sites: Ni (0.7 Å from the guest), Ni (3.2 Å from the guest). An atom of Ni (2.4 Å from the guest) lies off the sites, 2.12 Å from an atom of Ni. An atom of Ni (4.4 Å from the guest) lies off the sites, 2.06 Å from an atom of Si."}}, "hops": [{"from": "A", "to": "B", "in which": "an atom of Ni moves 1.11 Å and an atom of Ni moves 1.06 Å", "top, eV": 0.26}, {"from": "B", "to": "C", "in which": "an atom of Ni moves 1.91 Å and an atom of Ni moves 1.23 Å", "top, eV": 0.65}, {"from": "C", "to": "D", "in which": "an atom of Ni moves 1.9 Å, an atom of Ni moves 1.57 Å, an atom of Ni moves 1.08 Å and an atom of Ni moves 1.0 Å", "top, eV": 0.54}, {"from": "D", "to": "E", "in which": "an atom of Ni moves 1.67 Å and an atom of Ni moves 1.39 Å", "top, eV": 0.61}, {"from": "E", "to": "F", "in which": "an atom of Ni moves 1.2 Å and an atom of Ni moves 1.07 Å", "top, eV": 0.53}, {"from": "F", "to": "G", "in which": "an atom of Ni moves 1.95 Å, the guest moves 1.91 Å, an atom of Ni moves 1.62 Å, an atom of Ni moves 1.42 Å and an atom of Ni moves 1.16 Å", "top, eV": 1.42}, {"from": "G", "to": "F", "in which": "an atom of Ni moves 1.95 Å, the guest moves 1.91 Å, an atom of Ni moves 1.62 Å, an atom of Ni moves 1.42 Å and an atom of Ni moves 1.16 Å", "top, eV": 1.42}, {"from": "F", "to": "E", "in which": "an atom of Ni moves 1.2 Å and an atom of Ni moves 1.07 Å", "top, eV": 0.53}, {"from": "E", "to": "D", "in which": "an atom of Ni moves 1.67 Å and an atom of Ni moves 1.39 Å", "top, eV": 0.61}, {"from": "D", "to": "C", "in which": "an atom of Ni moves 1.9 Å, an atom of Ni moves 1.57 Å, an atom of Ni moves 1.08 Å and an atom of Ni moves 1.0 Å", "top, eV": 0.54}, {"from": "C", "to": "B", "in which": "an atom of Ni moves 1.91 Å and an atom of Ni moves 1.23 Å", "top, eV": 0.65}, {"from": "B", "to": "A", "in which": "an atom of Ni moves 1.11 Å and an atom of Ni moves 1.06 Å", "top, eV": 0.26}]}, "notes_on_the_results": {"doubts": ["With the highest saddle the whole cell distorts (its far half by 0.10 Å), so that energy may depend much on the cell's size."]}, "run_times": ["r²SCAN relaxation of the perfect supercell, in our DFT code (96 atoms): 31 s on 16 vCPUs (AMD EPYC).", "r²SCAN single points at the full cutoff, on the fine mesh with a search for lower electronic states, and on the coarse mesh, in our DFT code, 9 runs (96 to 97 atoms): 31 to 47 s each on one H100.", "single points in PBEsol, RPBE, optB86b-vdW, in our DFT code, 2 runs (96 to 97 atoms): 9 to 37 s each on one H100.", "relaxations of a reference crystal or molecule in each functional, in our DFT code, 8 runs (1 to 12 atoms): 11 to 124 s each on 8 vCPUs (AMD EPYC, AMD EPYC 9755, Intel Xeon 6975P-C).", "a search for forms and paths with the learned potential PET-OMat-S 1.0, which only proposes structures (97 atoms): 3,631 s on 8 vCPUs (AMD EPYC).", "a stretch of the search for the lowest path, which is many r²SCAN relaxations and elastic bands, in our DFT code (97 atoms): 595 s on one H100."]}